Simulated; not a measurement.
{"material": "P6₃/mmc Li₃P(0001) on R-3m YOF(0001)", "family": "junctions of semiconductors and insulators", "design": {"substrate": "YOF", "film": "Li3P", "fit": 1}, "method": "One abrupt interface between two stoichiometric slabs in vacuum, at 0 K, with the film strained to the substrate. Indices are on the axes of each space group's standard setting. Each crystal was relaxed beforehand in r²SCAN+rVV10 in VASP. The learned potential PET-MAD ranked its faces and endings, and with D3 chose the arrangement, and but for magnetic metals and some other magnets set the film's thinning and inner displacements and each slab's far face, which DFT holds as they are. r²SCAN+rVV10 in our DFT code (PAW, 480 eV, dipole correction) relaxed up to 6 Å on each side of the interface, and the same atoms of each slab alone, for up to three pairs of endings. The values are those of the pair with the highest work of separation less the cost of its two cuts, which is the potential's less what the bare slabs gain in DFT. Band edges are those of the unstrained bulk crystals in HSE06, plus any spin–orbit shift from r²SCAN in VASP, lined up by the atoms' potentials in each slab's middle, and followed to the interface along any field there.", "check_against_measurements": {"summary": "The valence offsets were compared with published measurements on 103 pairs, whatever face was measured, and the conduction offsets on 40, many of them derived from measured gaps. They were 0.91 and 0.93 eV off (root mean square). Half of the valence offsets were within 0.38 eV, but 19 missed by over 1 eV, and the worst by 3.9 eV. Sorted afterwards, those with a face that is said to be made neutral by a partly filled plane, or with a warning of a field, did no better than predicting no change, and those with a gap of over 6 eV were about 1.2 eV off. The work and the dipole are unchecked. About a fifth of the library was added after this comparison: most of its magnets, ordered alloys and semimetals, every crystal of over 24 atoms, and those with Pr, Nd or a noble gas.", "properties": {"valence offset": {"bar": "missed, with a mean error in a change of 0.92 eV, against a bar of 0.35 and 1.76 for predicting no change", "least_change_taken_as_resolved": "0.95 eV"}, "conduction offset": {"bar": "missed, with a mean error in a change of 0.70 eV, against a bar of 0.35 and 1.42 for predicting no change", "least_change_taken_as_resolved": "0.95 eV"}}}, "known_limit": "Our DFT code often warns that a k-mesh, which is shifted off Γ, lacks the crystal's symmetry. For 107 bulk crystals with that warning, the HSE06 gaps were within 0.1 eV of VASP's. Its effect on the slabs is untested.", "warnings": ["Nothing tests how far the two crystals would react in time, or whether this interface could be grown. Other faces, endings or oxygen contents can give very different values."], "substrate": {"formula": "YOF", "space_group": "R-3m", "lattice_lengths_A": [3.786, 3.786, 18.832], "face": "(0001)", "cells_in_the_ending": 1, "outer_planes_before_relaxing": "F, Y at 1.0 Å, O at 1.6 Å", "on_the_relaxed_bare_face": "each element's outermost atom lies at a depth of 0.0 Å for F, 1.1 Å for Y and 1.6 Å for O", "hse06_gap_eV": 6.66, "r2scan_rvv10_gap_without_spin_orbit_coupling_eV": 5.47, "spin_orbit_coupling_included": true, "bare_ionisation_energy_eV": 7.53, "bare_electron_affinity_eV": 0.87}, "film": {"formula": "Li3P", "space_group": "P6_3/mmc", "lattice_lengths_A": [4.221, 4.221, 7.534], "face": "(0001)", "cells_in_the_ending": 1, "outer_planes_before_relaxing": "Li, LiP at 1.3 Å, Li at 2.5 Å", "on_the_relaxed_bare_face": "each element's outermost atom lies at a depth of 0.0 Å for Li and 1.1 Å for P", "note": "The lattice lengths are the unstrained crystal's, and the bare levels the strained film's.", "hse06_gap_eV": 1.28, "r2scan_rvv10_gap_without_spin_orbit_coupling_eV": 1.05, "spin_orbit_coupling_included": false, "bare_ionisation_energy_eV": 3.55, "bare_electron_affinity_eV": 2.26}, "fit": "3 cells of Li₃P(0001) on 4 of YOF(0001), with [01-10] along [1-210], in 49.7 Å² and 144 atoms; the film is strained by +3.6% and +3.6% in the plane and +0.0% along its normal", "values": {"valence_offset_eV": 4.06, "conduction_offset_eV": -1.31, "work_of_separation_J_per_m2": 0.51, "shortest_distance_across_A": 1.94, "interface_dipole_eV": 0.07, "alignment": "straddling (type I), with the lower conduction edge in Li₃P and the higher valence edge in Li₃P"}, "standard_errors": {}, "definitions": {"valence_offset_eV": "The film's valence edge less the substrate's.", "conduction_offset_eV": "The film's conduction edge less the substrate's.", "work_of_separation_J_per_m2": "The energy to part the interface into two relaxed slabs, with the film still strained.", "shortest_distance_across_A": "The shortest distance between an atom of the substrate and one of the film.", "interface_dipole_eV": "How far joining raises the film's levels against the substrate's, from where a common vacuum level puts them."}, "search": ["the learned potential PET-MAD, with D3's dispersion, relaxed 32 placings, and has a work of separation of 0.79 J/m² for this one", "YOF ends, before relaxing and in one cell of its face, in F, Y at 1.0 Å, O at 1.6 Å", "Li₃P ends, before relaxing and in one cell of its face, in Li, LiP at 1.3 Å, Li at 2.5 Å"], "other_endings": [], "bonding": "shortest distance across 1.94 Å (Li–F, the film's atom first); contacts within 1.17 times their covalent radii and 0.7 Å of both atoms' shortest: Li–F 8.1 per nm² at 1.94–2.04 Å", "structure": {"cell_A": [[7.572, 0.0, 0.0], [-3.786, 6.558, 0.0], [0.0, 0.0, 53.76]], "symbols": "F Y O O Y F F Y O O Y F F Y O O Y F F Y O O Y F F Y O O Y F F Y O O Y F F Y O O Y F F Y O O Y F F Y O O Y F F Y O O Y F F Y O O Y F F Y O O Y F Li Li P Li Li Li P Li Li Li P Li Li Li P Li Li Li P Li Li Li P Li Li Li P Li Li Li P Li Li Li P Li Li Li P Li Li Li P Li Li Li P Li Li Li P Li Li Li P Li Li Li P Li Li Li P Li Li Li P Li Li Li P Li", "substrate_atoms": 72, "positions_from_the_learned_potential_A": [[1.9, 1.1, 6.68], [0.0, 2.19, 7.75], [0.0, 0.0, 8.32], [0.0, 2.19, 10.0], [5.68, 3.28, 10.57], [1.89, 1.09, 11.62], [1.89, 3.28, 12.98], [1.89, 1.09, 14.03], [0.0, 2.19, 14.58], [1.89, 1.09, 16.3], [0.0, 2.19, 16.86], [0.0, 0.0, 17.9], [0.0, 2.18, 19.31], [5.68, 3.28, 20.3], [1.9, 1.1, 20.9], [1.88, 3.3, 22.59], [1.88, 1.09, 23.13], [0.0, 2.18, 24.29], [0.0, 4.38, 6.68], [-1.89, 5.46, 7.75], [-1.89, 3.28, 8.32], [-1.89, 5.47, 10.0], [7.57, 0.0, 10.57], [0.0, 4.37, 11.62], [-0.0, 6.56, 12.98], [0.0, 4.37, 14.03], [-1.89, 5.46, 14.58], [-0.0, 4.37, 16.3], [-1.89, 5.46, 16.86], [-1.89, 3.28, 17.9], [-1.89, 5.47, 19.31], [0.01, 0.01, 20.3], [-0.01, 4.38, 20.89], [0.0, 6.56, 22.64], [0.01, 4.36, 23.13], [-1.85, 5.28, 24.27], [5.68, 1.1, 6.68], [3.79, 2.19, 7.75], [3.79, 0.0, 8.32], [3.79, 2.19, 10.0], [1.89, 3.28, 10.57], [5.68, 1.09, 11.62], [5.68, 3.28, 12.98], [5.68, 1.09, 14.03], [3.79, 2.19, 14.58], [5.68, 1.09, 16.3], [3.79, 2.19, 16.86], [3.79, 0.0, 17.9], [3.79, 2.19, 19.31], [1.89, 3.28, 20.3], [5.68, 1.09, 20.9], [5.67, 3.26, 22.59], [5.68, 1.11, 23.13], [3.6, 2.24, 24.28], [3.79, 4.38, 6.68], [1.89, 5.46, 7.75], [1.89, 3.28, 8.32], [1.89, 5.47, 10.0], [3.79, 0.0, 10.57], [3.79, 4.37, 11.62], [3.79, 6.56, 12.98], [3.79, 4.37, 14.03], [1.89, 5.46, 14.58], [3.79, 4.37, 16.3], [1.89, 5.46, 16.86], [1.89, 3.28, 17.9], [1.89, 5.47, 19.31], [3.79, 0.0, 20.31], [3.79, 4.37, 20.88], [0.02, 0.01, 22.59], [3.79, 4.37, 23.09], [2.04, 5.6, 24.28], [5.07, 2.19, 47.08], [0.02, 2.19, 45.85], [6.33, 0.0, 45.96], [5.07, 2.19, 44.63], [6.33, 0.0, 43.43], [0.02, 2.19, 42.17], [5.07, 2.19, 42.17], [6.33, 0.0, 40.91], [5.07, 2.19, 39.67], [0.02, 2.19, 38.4], [6.33, 0.0, 38.4], [5.07, 2.19, 37.14], [6.33, 0.0, 35.9], [0.02, 2.19, 34.64], [5.07, 2.19, 34.64], [6.33, 0.0, 33.37], [5.07, 2.19, 32.13], [0.02, 2.19, 30.86], [6.33, 0.01, 30.92], [4.87, 2.2, 29.61], [6.57, 0.47, 28.4], [0.01, 2.19, 26.28], [5.17, 2.2, 27.17], [2.45, 6.1, 26.03], [1.28, 4.38, 47.08], [3.81, 4.37, 45.85], [2.54, 2.19, 45.96], [1.28, 4.37, 44.63], [2.54, 2.19, 43.43], [3.81, 4.38, 42.17], [1.29, 4.38, 42.17], [2.55, 2.19, 40.91], [1.28, 4.38, 39.67], [3.81, 4.38, 38.4], [2.55, 2.19, 38.4], [1.29, 4.38, 37.14], [2.55, 2.19, 35.9], [3.81, 4.38, 34.64], [1.29, 4.38, 34.64], [2.55, 2.19, 33.37], [1.28, 4.38, 32.13], [3.81, 4.38, 30.95], [2.54, 2.19, 30.92], [1.38, 4.54, 29.61], [2.01, 2.16, 28.4], [3.8, 4.37, 27.55], [1.24, 4.28, 27.17], [2.98, 2.35, 26.04], [1.28, 0.0, 47.08], [3.81, 0.0, 45.85], [-1.24, 4.37, 45.96], [1.28, 0.0, 44.63], [-1.24, 4.37, 43.43], [3.81, 0.0, 42.17], [1.29, 0.01, 42.17], [-1.24, 4.37, 40.91], [1.28, 0.0, 39.67], [3.81, 0.0, 38.4], [-1.24, 4.37, 38.4], [1.29, 0.0, 37.14], [-1.24, 4.38, 35.9], [3.81, 0.0, 34.64], [1.29, 0.01, 34.64], [-1.24, 4.37, 33.37], [1.28, 0.0, 32.13], [3.81, 0.01, 30.92], [-1.24, 4.37, 30.92], [-2.41, 6.39, 29.61], [-0.95, 3.93, 28.39], [3.8, 0.01, 27.36], [1.22, 0.08, 27.17], [-1.62, 4.68, 26.03]], "relaxed_positions_A": [[1.9, 1.1, 6.68], [0.0, 2.19, 7.75], [0.0, 0.0, 8.32], [0.0, 2.19, 10.0], [5.68, 3.28, 10.57], [1.89, 1.09, 11.62], [1.89, 3.28, 12.98], [1.89, 1.09, 14.03], [0.0, 2.19, 14.58], [1.89, 1.09, 16.3], [0.0, 2.19, 16.86], [0.0, 0.0, 17.9], [0.0, 2.19, 19.27], [5.68, 3.28, 20.31], [1.9, 1.09, 20.88], [1.88, 3.29, 22.56], [1.87, 1.08, 23.15], [0.0, 2.19, 24.19], [0.0, 4.38, 6.68], [-1.89, 5.46, 7.75], [-1.89, 3.28, 8.32], [-1.89, 5.47, 10.0], [7.57, 0.0, 10.57], [0.0, 4.37, 11.62], [0.0, 6.56, 12.98], [0.0, 4.37, 14.03], [-1.89, 5.46, 14.58], [0.0, 4.37, 16.3], [-1.89, 5.46, 16.86], [-1.89, 3.28, 17.9], [-1.89, 5.47, 19.27], [0.0, 0.0, 20.31], [-0.0, 4.38, 20.88], [0.0, 6.56, 22.6], [0.03, 4.36, 23.15], [-1.84, 5.29, 24.19], [5.68, 1.1, 6.68], [3.79, 2.19, 7.75], [3.79, 0.0, 8.32], [3.79, 2.19, 10.0], [1.89, 3.28, 10.57], [5.68, 1.09, 11.62], [5.68, 3.28, 12.98], [5.68, 1.09, 14.03], [3.79, 2.19, 14.58], [5.68, 1.09, 16.3], [3.79, 2.19, 16.86], [3.79, 0.0, 17.9], [3.79, 2.19, 19.27], [1.89, 3.28, 20.31], [5.68, 1.09, 20.88], [5.68, 3.26, 22.56], [5.68, 1.12, 23.15], [3.61, 2.23, 24.19], [3.79, 4.38, 6.68], [1.89, 5.46, 7.75], [1.89, 3.28, 8.32], [1.89, 5.47, 10.0], [3.79, 0.0, 10.57], [3.79, 4.37, 11.62], [3.79, 6.56, 12.98], [3.79, 4.37, 14.03], [1.89, 5.46, 14.58], [3.79, 4.37, 16.3], [1.89, 5.46, 16.86], [1.89, 3.28, 17.9], [1.89, 5.46, 19.27], [3.79, 0.0, 20.33], [3.79, 4.37, 20.87], [0.02, 0.0, 22.56], [3.79, 4.37, 23.11], [2.02, 5.6, 24.19], [5.06, 2.19, 47.02], [0.01, 2.19, 45.79], [6.32, 0.0, 45.9], [5.06, 2.19, 44.57], [6.32, 0.0, 43.37], [0.02, 2.19, 42.11], [5.07, 2.19, 42.11], [6.32, 0.0, 40.85], [5.06, 2.19, 39.61], [0.02, 2.19, 38.35], [6.33, 0.0, 38.35], [5.06, 2.19, 37.08], [6.33, 0.0, 35.84], [0.02, 2.19, 34.58], [5.07, 2.19, 34.58], [6.32, 0.0, 33.31], [5.06, 2.19, 32.08], [0.01, 2.19, 30.82], [6.33, 0.0, 30.82], [4.81, 2.18, 29.52], [6.61, 0.53, 28.35], [0.01, 2.19, 26.23], [5.18, 2.2, 27.03], [2.46, 6.12, 26.01], [1.28, 4.37, 47.02], [3.8, 4.37, 45.79], [2.54, 2.19, 45.9], [1.27, 4.37, 44.57], [2.53, 2.19, 43.37], [3.8, 4.37, 42.11], [1.28, 4.38, 42.11], [2.54, 2.19, 40.85], [1.28, 4.37, 39.61], [3.8, 4.37, 38.35], [2.54, 2.19, 38.35], [1.28, 4.37, 37.08], [2.54, 2.19, 35.84], [3.8, 4.37, 34.58], [1.28, 4.38, 34.58], [2.54, 2.19, 33.31], [1.28, 4.37, 32.08], [3.8, 4.37, 30.94], [2.54, 2.19, 30.82], [1.39, 4.6, 29.52], [1.94, 2.17, 28.35], [3.8, 4.37, 27.55], [1.23, 4.26, 27.03], [2.95, 2.34, 26.01], [1.28, 0.0, 47.02], [3.8, 0.0, 45.79], [-1.25, 4.37, 45.9], [1.27, -0.0, 44.57], [-1.25, 4.37, 43.37], [3.8, 0.0, 42.11], [1.28, 0.0, 42.11], [-1.25, 4.37, 40.85], [1.28, 0.0, 39.61], [3.8, 0.0, 38.35], [-1.25, 4.37, 38.35], [1.28, 0.0, 37.08], [-1.25, 4.37, 35.84], [3.8, 0.0, 34.58], [1.28, 0.0, 34.58], [-1.25, 4.37, 33.31], [1.28, 0.0, 32.08], [3.8, 0.0, 30.92], [-1.25, 4.37, 30.82], [-2.37, 6.35, 29.52], [-0.94, 3.86, 28.35], [3.8, 0.0, 27.3], [1.2, 0.1, 27.03], [-1.6, 4.66, 26.01]], "largest_force_eV_per_A": 0.017}, "run_times": ["structure search with the learned potential PET-MAD and D3 (144 atoms): 279 s on 16 vCPUs (AMD EPYC).", "r²SCAN+rVV10 potentials and edges of a bulk crystal in our DFT code, 2 runs (6 to 8 atoms): 4 to 11 s each on 16 vCPUs (AMD EPYC).", "HSE06 band edges of a bulk crystal in our DFT code, 2 runs (6 to 8 atoms): 5 to 9 s each on 16 vCPUs (AMD EPYC).", "r²SCAN+rVV10 relaxation of a slab in our DFT code, 3 runs (72 to 144 atoms): 24 to 705 s each on 16 vCPUs (AMD EPYC, Intel Xeon).", "r²SCAN+rVV10 single point of a slab in our DFT code, 3 runs (72 to 144 atoms): 19 to 111 s each on 16 vCPUs (AMD EPYC, Intel Xeon)."]}